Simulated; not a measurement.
{"formula": "PbPd(IO3)4", "space_group": "P1", "property": "elastic stiffness", "method": {"name": "r²SCAN, from the stresses under strains of about 1% with the atoms relaxed, at 0 K", "program": "dft", "known_error": "In our tests of r²SCAN on semiconductors and insulators without moments, the bulk modulus was typically 6% from the measured one (167 crystals), and the shear modulus 4%, mostly too high (57)."}, "notes": ["The constants are the independent ones, in Voigt's notation, with x along a and y in the plane of a and b.", "The first three moduli are a polycrystal's, as Hill's means of Reuss's and Voigt's bounds, and they give the sound speeds and the Debye temperature. The hydrostatic bulk modulus is a single crystal's, in the limit of zero pressure. The minimum conductivity is Cahill's estimate of what vibrations alone would carry in the same solid fully disordered, at high temperature, and isn't the crystal's.", "An elastically stable crystal can still have unstable vibrations.", "The values leave out spin–orbit coupling.", "The remaining notes are on the crystal's structure and ground state.", "In our tests on compounds of Rh, Ir, Pd, Pt or Au with oxygen or a halogen, the gap in r²SCAN was typically 30 to 50% narrower than HSE06's, which may itself be too wide."], "values": {"bulk_modulus_GPa": 26.4, "shear_modulus_GPa": 17.7, "young_modulus_GPa": 43.3, "poisson_ratio": 0.23, "elastically_stable": true, "elastic_constants_GPa": {"C11": 36.1, "C12": 9.4, "C13": 16.9, "C22": 63.5, "C23": 13.1, "C33": 75.7, "C44": 25.4, "C55": 14.3, "C66": 10.9, "C14": 3.0, "C15": 3.1, "C16": -0.2, "C24": 2.5, "C25": 0.6, "C26": -2.8, "C34": 1.6, "C35": 5.0, "C36": -1.7, "C45": 1.7, "C46": 0.9, "C56": -1.0}, "density_g_per_cm3": 5.76, "hydrostatic_bulk_modulus_GPa": 24.5, "bulk_modulus_bounds_GPa": [24.5, 28.2], "shear_modulus_bounds_GPa": [16.2, 19.2], "universal_anisotropy_index": 1.1, "bulk_over_shear_modulus": 1.49, "young_moduli_along_x_y_z_GPa": [31.1, 59.1, 65.5], "linear_compressibilities_along_x_y_z_per_TPa": [22.5, 11.4, 6.86], "longitudinal_sound_speed_km_per_s": 2.94, "transverse_sound_speed_km_per_s": 1.75, "mean_sound_speed_km_per_s": 1.94, "debye_temperature_K": 228, "minimum_lattice_thermal_conductivity_W_per_m_K": 0.56}, "structure": {"cell": {"a": 5.675, "b": 7.197, "c": 8.18, "alpha": 105.76, "beta": 95.85, "gamma": 111.26}, "sites": [["Pb", "1a", -0.0053, -0.0036, 0.0049], ["Pd", "1a", 0.222, 0.0035, 0.4593], ["I", "1a", 0.3123, 0.6369, 0.1634], ["I", "1a", 0.3118, 0.7033, 0.6863], ["I", "1a", 0.6188, 0.3479, 0.8392], ["I", "1a", 0.6926, 0.3066, 0.3262], ["O", "1a", 0.0296, 0.3851, 0.0827], ["O", "1a", 0.0867, 0.7928, 0.5823], ["O", "1a", 0.103, 0.7833, 0.2234], ["O", "1a", 0.172, 0.7081, 0.8768], ["O", "1a", 0.3031, 0.2338, 0.6844], ["O", "1a", 0.341, 0.2086, 0.329], ["O", "1a", 0.4381, 0.6417, 0.3761], ["O", "1a", 0.4769, 0.3029, 0.0228], ["O", "1a", 0.5946, 0.9548, 0.7753], ["O", "1a", 0.6409, 0.6167, 0.8844], ["O", "1a", 0.7032, 0.0543, 0.2158], ["O", "1a", 0.8262, 0.3429, 0.5483]], "relaxed_in": "r²SCAN", "starting_structure": "a guess, made by putting other elements into another crystal's structure, and relaxing or resizing it with learned potentials"}, "ground_state": {"method": "r²SCAN", "program": "dft", "energy_above_hull_meV_per_atom": 0, "magnetic_order": "none"}, "run_times": {"this_property": ["r²SCAN relaxation in a fixed cell for the elastic constants, 13 runs (18 atoms, 60 k-points): from 16 s (1 step) to 62 s (6 steps) on 16 vCPUs (Intel Xeon), summing to 9.3 min."]}}